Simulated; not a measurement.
{"material": "LiC6", "structure_type": "space group P6/mmm", "space_group": "P6/mmm (191)", "method": "Plane-wave PAW DFT, on a perfect, fully ordered crystal. r²SCAN, PBEsol and RPBE each relaxed it at 0 K within its space group, and searched its primitive cell for a lower electronic or magnetic state. Each keeps its own lattice. The main method is r²SCAN, whose lattice and moments any further method takes, with no such search. Spin–orbit coupling is left out unless it's named. The values are thermal means at 295 K over the interpolated bands' Fermi surface, of both spins. ρλ is the resistivity times the mean free path if every state has the same path, and at equal specularity and reflection a lower one usually means that walls and grain boundaries cost less. Its mean is that of the mean conductivity. The ballistic conductance is per area of the named plane. Sheets are counted in the double-zone scheme where the space group sticks bands together. These values have no lab check of their own.", "conventional_cell_by_method": {"r²SCAN": {"a_A": 4.3052, "c_A": 3.6817}, "PBEsol": {"a_A": 4.3095, "c_A": 3.6602}, "RPBE": {"a_A": 4.3426, "c_A": 3.8658}}, "primitive_cell_in_r²SCAN": {"vectors_A": [[4.3052, 0.0, 0.0], [-2.1526, 3.7285, 0.0], [0.0, 0.0, 3.6817]], "fractional_sites": [["Li", 0.0, 0.0, 0.0], ["C", 0.3336, 0.0, 0.5], ["C", 0.0, 0.3336, 0.5], ["C", 0.6664, 0.6664, 0.5], ["C", 0.6664, 0.0, 0.5], ["C", 0.0, 0.6664, 0.5], ["C", 0.3336, 0.3336, 0.5]]}, "by_method": {"r²SCAN": {"rho_lambda_1e-16_ohm_m2": {"along a": 9.38, "along c": 40.6, "mean": 12.6}, "ballistic_conductance_1e15_S_m2": {"(0001)": 0.313, "(10-10)": 0.712, "(11-20)": 0.705, "(10-11)": 0.543, "mean over all planes": 0.594}, "area_of_both_spins_per_A2": 24.2, "mean_speed_1e5_m_s": 8.98, "states_per_eV_and_atom": 0.153}, "PBEsol": {"rho_lambda_1e-16_ohm_m2": {"along a": 9.47, "along c": 37.7, "mean": 12.6}, "ballistic_conductance_1e15_S_m2": {"(0001)": 0.327, "(10-10)": 0.707, "(11-20)": 0.702, "(10-11)": 0.541, "mean over all planes": 0.594}, "area_of_both_spins_per_A2": 24.2, "mean_speed_1e5_m_s": 8.54, "states_per_eV_and_atom": 0.16}, "RPBE": {"rho_lambda_1e-16_ohm_m2": {"along a": 9.28, "along c": 55.5, "mean": 12.8}, "ballistic_conductance_1e15_S_m2": {"(0001)": 0.26, "(10-10)": 0.713, "(11-20)": 0.703, "(10-11)": 0.54, "mean over all planes": 0.584}, "area_of_both_spins_per_A2": 23.8, "mean_speed_1e5_m_s": 8.06, "states_per_eV_and_atom": 0.184}, "r²SCAN with spin–orbit coupling": {"rho_lambda_1e-16_ohm_m2": {"along a": 9.39, "along c": 40.5, "mean": 12.6}, "ballistic_conductance_1e15_S_m2": {"(0001)": 0.313, "(10-10)": 0.712, "(11-20)": 0.705, "(10-11)": 0.543, "mean over all planes": 0.594}, "area_of_both_spins_per_A2": 24.2, "mean_speed_1e5_m_s": 8.98, "states_per_eV_and_atom": 0.153}, "LAK": {"rho_lambda_1e-16_ohm_m2": {"along a": 9.41, "along c": 41.0, "mean": 12.7}, "ballistic_conductance_1e15_S_m2": {"(0001)": 0.31, "(10-10)": 0.711, "(11-20)": 0.702, "(10-11)": 0.541, "mean over all planes": 0.592}, "area_of_both_spins_per_A2": 24.1, "mean_speed_1e5_m_s": 9.05, "states_per_eV_and_atom": 0.151}, "TASK": {"rho_lambda_1e-16_ohm_m2": {"along a": 9.08, "along c": 50.3, "mean": 12.5}, "ballistic_conductance_1e15_S_m2": {"(0001)": 0.278, "(10-10)": 0.733, "(11-20)": 0.717, "(10-11)": 0.547, "mean over all planes": 0.6}, "area_of_both_spins_per_A2": 24.5, "mean_speed_1e5_m_s": 9.4, "states_per_eV_and_atom": 0.15}, "HSE06": {"rho_lambda_1e-16_ohm_m2": {"along a": 9.54, "along c": 39.2, "mean": 12.8}, "ballistic_conductance_1e15_S_m2": {"(0001)": 0.317, "(10-10)": 0.704, "(11-20)": 0.694, "(10-11)": 0.537, "mean over all planes": 0.588}, "area_of_both_spins_per_A2": 24.0, "mean_speed_1e5_m_s": 9.98, "states_per_eV_and_atom": 0.136}}, "mean_rho_lambda": {"range_across_methods_as_percent_of_their_mean": 2.8, "over_copper's_in_the_same_functional": {"r²SCAN": 1.92, "PBEsol": 1.94, "RPBE": 1.86, "r²SCAN with spin–orbit coupling": 1.92, "LAK": 1.92, "TASK": 1.9, "HSE06": 1.94}}, "sheets_in_r²SCAN_at_0_K_with_at_least_1_percent_of_the_area": [{"copies": 1, "form": "open", "percent_of_the_area": 71.0, "mean_speed_1e5_m_s": 8.15}, {"copies": 1, "form": "open", "percent_of_the_area": 29.0, "mean_speed_1e5_m_s": 11.0}], "percent_of_the_projected_states_within_0.1_eV_of_the_Fermi_level_in_r²SCAN": {"Li p": 1, "C p": 99}, "run_times": ["r²SCAN relaxation of the crystal, with a search for lower electronic states, in the DFT code (7 atoms): 19 s on 32 vCPUs (AMD EPYC).", "PBEsol relaxation of the crystal, with a search for lower electronic states, in the DFT code (7 atoms): 43 s on 32 vCPUs (Intel Xeon).", "RPBE relaxation of the crystal, with a search for lower electronic states, in the DFT code (7 atoms): 19 s on 32 vCPUs (AMD EPYC).", "r²SCAN Fermi surface, in the DFT code (7 atoms): 34 s on 16 vCPUs (Intel Xeon).", "PBEsol Fermi surface, in the DFT code (7 atoms): 10 s on 16 vCPUs (AMD EPYC).", "RPBE Fermi surface, in the DFT code (7 atoms): 26 s on 16 vCPUs (Intel Xeon).", "r²SCAN with spin–orbit coupling Fermi surface, in the DFT code (7 atoms): 13 s on 16 vCPUs (AMD EPYC 9755).", "LAK Fermi surface, in the DFT code (7 atoms): 15 s on 16 vCPUs (Intel Xeon).", "TASK Fermi surface, in the DFT code (7 atoms): 8 s on 16 vCPUs (Intel Xeon 6975P-C).", "HSE06 Fermi surface, in the DFT code (7 atoms): 32 s on 16 vCPUs (Intel Xeon)."]}